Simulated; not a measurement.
{"material": "C222₁ Y₃TaO₇(100) on F-43m GaSb(110)", "family": "junctions of semiconductors and insulators", "design": {"substrate": "GaSb", "film": "Y3TaO7", "fit": 1}, "method": "One abrupt interface between two stoichiometric slabs in vacuum, at 0 K, with the film strained to the substrate. Indices are on the axes of each space group's standard setting. Each crystal was relaxed beforehand in r²SCAN+rVV10 in VASP. The learned potential PET-MAD ranked its faces and endings, and with D3 chose the arrangement, and but for magnetic metals and some other magnets set the film's thinning and inner displacements and each slab's far face, which DFT holds as they are. r²SCAN+rVV10 in our DFT code (PAW, 480 eV, dipole correction) relaxed up to 6 Å on each side of the interface, and the same atoms of each slab alone, for up to three pairs of endings. The values are those of the pair with the highest work of separation less the cost of its two cuts, which is the potential's less what the bare slabs gain in DFT. Band edges are those of the unstrained bulk crystals in HSE06, plus any spin–orbit shift from r²SCAN in VASP, lined up by the atoms' potentials in each slab's middle, and followed to the interface along any field there.", "check_against_measurements": {"summary": "The valence offsets were compared with published measurements on 103 pairs, whatever face was measured, and the conduction offsets on 40, many of them derived from measured gaps. They were 0.91 and 0.93 eV off (root mean square). Half of the valence offsets were within 0.38 eV, but 19 missed by over 1 eV, and the worst by 3.9 eV. Sorted afterwards, those with a face that is said to be made neutral by a partly filled plane, or with a warning of a field, did no better than predicting no change, and those with a gap of over 6 eV were about 1.2 eV off. The work and the dipole are unchecked. About a fifth of the library was added after this comparison: most of its magnets, ordered alloys and semimetals, every crystal of over 24 atoms, and those with Pr, Nd or a noble gas.", "properties": {"valence offset": {"bar": "missed, with a mean error in a change of 0.92 eV, against a bar of 0.35 and 1.76 for predicting no change", "least_change_taken_as_resolved": "0.95 eV"}, "conduction offset": {"bar": "missed, with a mean error in a change of 0.70 eV, against a bar of 0.35 and 1.42 for predicting no change", "least_change_taken_as_resolved": "0.95 eV"}}}, "known_limit": "Our DFT code often warns that a k-mesh, which is shifted off Γ, lacks the crystal's symmetry. For 107 bulk crystals with that warning, the HSE06 gaps were within 0.1 eV of VASP's. Its effect on the slabs is untested.", "warnings": ["Nothing tests how far the two crystals would react in time, or whether this interface could be grown. Other faces, endings or oxygen contents can give very different values."], "caution": "Some of these results are doubtful; see the notes after them.", "substrate": {"formula": "GaSb", "space_group": "F-43m", "lattice_lengths_A": [6.11, 6.11, 6.11], "face": "(110)", "cells_in_the_ending": 1, "outer_planes_before_relaxing": "GaSb, GaSb at 2.2 Å", "on_the_relaxed_bare_face": "each element's outermost atom lies at a depth of 0.0 Å for Sb and 0.8 Å for Ga", "hse06_gap_eV": 0.61, "r2scan_rvv10_gap_without_spin_orbit_coupling_eV": 0.49, "spin_orbit_coupling_included": true, "bare_ionisation_energy_eV": 4.56, "bare_electron_affinity_eV": 3.95}, "film": {"formula": "Y3TaO7", "space_group": "C222_1", "lattice_lengths_A": [7.451, 10.467, 7.424], "face": "(100)", "cells_in_the_ending": 1, "outer_planes_before_relaxing": "YO, YO at 0.6 Å, O₂ at 0.8 Å, YTa₂O₆ at 2.2 Å (the cut goes through a plane of Y₂O₄, and leaves it partly filled, with YO)", "on_the_relaxed_bare_face": "each element's outermost atom lies at a depth of 0.0 Å for O, 0.2 Å for Y and 2.0 Å for Ta", "note": "The lattice lengths are the unstrained crystal's, and the bare levels the strained film's.", "hse06_gap_eV": 5.07, "r2scan_rvv10_gap_without_spin_orbit_coupling_eV": 4.06, "spin_orbit_coupling_included": true, "bare_ionisation_energy_eV": 5.71, "bare_electron_affinity_eV": 0.64}, "fit": "1 cell of Y₃TaO₇(100) on 3 of GaSb(110), with [001] along [1-1-2], in 79.2 Å² and 176 atoms; the film is strained by +1.1% and +0.8% in the plane and −0.8% along its normal", "values": {"valence_offset_eV": -3.45, "conduction_offset_eV": 1.0, "work_of_separation_J_per_m2": 0.77, "shortest_distance_across_A": 1.92, "interface_dipole_eV": -2.3, "alignment": "straddling (type I), with the lower conduction edge in GaSb and the higher valence edge in GaSb"}, "standard_errors": {}, "definitions": {"valence_offset_eV": "The film's valence edge less the substrate's.", "conduction_offset_eV": "The film's conduction edge less the substrate's.", "work_of_separation_J_per_m2": "The energy to part the interface into two relaxed slabs, with the film still strained.", "shortest_distance_across_A": "The shortest distance between an atom of the substrate and one of the film.", "interface_dipole_eV": "How far joining raises the film's levels against the substrate's, from where a common vacuum level puts them."}, "search": ["the learned potential PET-MAD, with D3's dispersion, relaxed 64 placings of 2 pairs of endings, and has a work of separation of 0.77 J/m² for this one", "GaSb ends, before relaxing and in one cell of its face, in GaSb, GaSb at 2.2 Å", "Y₃TaO₇ ends, before relaxing and in one cell of its face, in YO, YO at 0.6 Å, O₂ at 0.8 Å, YTa₂O₆ at 2.2 Å (the cut goes through a plane of Y₂O₄, and leaves it partly filled, with YO)", "Y₃TaO₇ is chiral, and the search may have laid it in either hand"], "other_endings": ["in the same DFT with Y₃TaO₇ ending in Y₂, O₄ at 0.5 Å, YTa₂O₆ at 2.0 Å, Y at 2.2 Å (the cut goes through a plane of Y₄O₂, and leaves it partly filled, with Y₂), which ranks 0.39 J/m² behind: valence offset −2.87 eV, conduction offset +1.58 eV, dipole −1.71 eV and work of separation 0.52 J/m², with a bare ionisation energy of 5.72 eV for Y₃TaO₇ and O–Ga nearest across (its joined cell's furthest atom, of Y, moved 0.91 Å; less sure, for a rearranged bare slab)"], "bonding": "shortest distance across 1.92 Å (O–Ga, the film's atom first); contacts within 1.17 times their covalent radii and 0.7 Å of both atoms' shortest: O–Ga 2.5 per nm² at 1.92 Å, Y–Sb 3.8 per nm² at 3.04–3.36 Å, Y–Ga 2.5 per nm² at 3.39–3.49 Å", "structure": {"cell_A": [[4.32, 6.11, 0.0], [-8.64, 6.11, 0.0], [0.0, 0.0, 56.0]], "symbols": "Ga Sb Ga Sb Ga Sb Ga Sb Ga Sb Ga Sb Ga Sb Ga Sb Ga Sb Ga Sb Ga Sb Ga Sb Ga Sb Ga Sb Ga Sb Ga Sb Ga Sb Ga Sb Ga Sb Ga Sb Ga Sb Ga Sb Ga Sb Ga Sb Ga Sb Ga Sb Ga Sb Ga Sb Ga Sb Ga Sb Ga Sb Ga Sb Ga Sb O Y Y O O O Y Ta O O O O O O Ta Y O O O O Y Y Y Y O O O O Y Ta O O O O O O Ta Y O O O O Y Y Y Y O O O O Y Ta O O O O O O Ta Y O O O O Y Y Y Y O O O O Y Ta O O O O O O Ta Y O O O O Y Y Y Y O O O O Y Ta O O O O O O Ta Y O O O Y Y O", "substrate_atoms": 66, "positions_from_the_learned_potential_A": [[-0.01, 6.57, 7.58], [-2.17, 7.85, 6.8], [-2.16, 9.14, 9.14], [-4.32, 4.57, 9.26], [-4.32, 6.12, 11.41], [-2.16, 7.66, 11.37], [-2.16, 9.16, 13.55], [-4.32, 10.69, 13.55], [-4.32, 6.11, 15.71], [-2.16, 7.64, 15.71], [-2.16, 9.16, 17.87], [-4.32, 10.69, 17.87], [-4.32, 6.11, 20.03], [-2.16, 7.64, 20.03], [-2.16, 9.16, 22.19], [-4.32, 10.69, 22.19], [-4.28, 6.01, 24.49], [-2.18, 7.66, 24.38], [-1.96, 9.04, 26.66], [-4.24, 10.53, 26.38], [-4.24, 6.91, 29.28], [-1.87, 8.0, 29.12], [-4.33, 6.57, 7.58], [-6.49, 7.85, 6.8], [-6.48, 9.14, 9.14], [-4.32, 10.68, 9.26], [0.0, 0.01, 11.41], [-6.48, 7.66, 11.37], [-6.48, 9.16, 13.55], [0.0, 4.58, 13.55], [0.0, 0.0, 15.71], [-6.48, 7.64, 15.71], [2.16, 3.05, 17.87], [0.0, 4.58, 17.87], [0.0, 0.0, 20.03], [-6.48, 7.64, 20.03], [-6.48, 9.16, 22.19], [0.0, 4.58, 22.19], [-8.63, 6.11, 24.34], [-6.44, 7.57, 24.24], [2.12, 3.15, 26.21], [-0.07, 4.57, 26.48], [-0.04, 0.32, 27.98], [-6.5, 7.78, 28.29], [-0.01, 0.46, 7.58], [-2.17, 1.74, 6.8], [-2.16, 3.03, 9.14], [0.0, 4.57, 9.26], [0.0, 6.12, 11.41], [-2.16, 1.55, 11.37], [-2.16, 3.05, 13.55], [-4.32, 4.58, 13.55], [0.0, 6.11, 15.71], [2.16, 7.64, 15.71], [-2.16, 3.05, 17.87], [-4.32, 4.58, 17.87], [0.0, 6.11, 20.03], [2.16, 7.64, 20.03], [-2.16, 3.05, 22.19], [-4.32, 4.58, 22.19], [-0.04, 6.13, 24.35], [2.14, 7.62, 24.35], [-2.3, 3.1, 26.47], [-4.33, 4.72, 26.83], [-0.27, 5.92, 28.76], [-2.25, 1.61, 28.73], [-1.89, 1.48, 49.2], [2.44, 5.46, 48.96], [0.29, 1.93, 48.87], [-6.27, 9.26, 48.79], [-4.15, 11.94, 48.73], [-5.69, 5.15, 48.13], [-3.04, 2.2, 47.29], [-7.21, 5.29, 47.26], [-0.82, 7.55, 47.24], [-0.5, 3.08, 47.37], [-3.76, 9.58, 47.33], [-6.99, 7.33, 47.17], [1.37, 5.81, 47.22], [-2.92, 4.33, 46.94], [-5.38, 8.54, 47.13], [-0.96, 5.31, 46.83], [-4.31, 7.27, 46.23], [-6.15, 9.33, 45.66], [-6.36, 4.61, 45.6], [-4.29, 12.09, 45.68], [-2.16, 8.4, 45.72], [0.26, 2.15, 45.46], [-4.16, 5.14, 45.37], [2.22, 5.51, 45.19], [-1.95, 6.27, 44.99], [-0.01, 4.39, 44.97], [-0.15, 8.89, 44.82], [-1.96, 1.77, 45.06], [-7.45, 5.28, 43.69], [-3.14, 2.28, 43.52], [3.23, 4.66, 43.51], [-5.21, 6.02, 43.52], [0.67, 6.46, 43.52], [-2.64, 4.22, 43.51], [-3.12, 9.13, 43.51], [-7.5, 7.65, 43.52], [-0.98, 5.34, 43.51], [-5.31, 8.39, 43.35], [-0.07, 4.32, 42.14], [-1.9, 6.36, 42.14], [-1.98, 1.69, 42.01], [0.0, 8.99, 42.01], [2.1, 5.4, 41.79], [-4.07, 5.27, 41.79], [0.2, 2.14, 41.54], [-2.18, 8.53, 41.55], [-6.25, 9.3, 41.33], [-4.36, 7.48, 41.33], [-4.4, 11.98, 41.21], [-6.22, 4.8, 41.21], [-3.15, 2.28, 39.98], [-7.46, 5.34, 39.83], [-1.09, 7.71, 39.82], [-0.89, 2.96, 39.82], [-3.65, 9.51, 39.82], [-6.96, 7.27, 39.82], [1.2, 6.08, 39.82], [-3.18, 4.6, 39.82], [-5.31, 8.39, 39.81], [-0.99, 5.33, 39.65], [-4.39, 7.37, 38.44], [-6.22, 9.41, 38.44], [-6.3, 4.74, 38.31], [-4.32, 12.04, 38.31], [-2.22, 8.45, 38.09], [0.25, 2.22, 38.1], [-4.12, 5.2, 37.85], [2.15, 5.48, 37.85], [-1.93, 6.25, 37.63], [-0.04, 4.43, 37.64], [-0.08, 8.93, 37.51], [-1.9, 1.75, 37.52], [-7.47, 5.34, 36.28], [-3.15, 2.28, 36.16], [3.24, 4.61, 36.16], [-5.22, 5.94, 36.04], [0.7, 6.43, 36.13], [-2.59, 4.19, 36.11], [-3.04, 9.15, 36.02], [-7.47, 7.67, 36.15], [-1.0, 5.37, 36.13], [-5.24, 8.38, 35.96], [-0.06, 4.42, 34.61], [-1.9, 6.4, 34.79], [-1.92, 1.69, 34.66], [-0.0, 8.98, 34.63], [2.11, 5.35, 34.47], [-3.99, 5.26, 34.3], [0.27, 2.2, 34.21], [-2.1, 8.48, 33.9], [-6.22, 9.23, 34.01], [-4.27, 7.48, 33.91], [-4.24, 11.92, 34.05], [-5.97, 4.76, 33.26], [-3.09, 2.29, 32.73], [-3.28, 11.47, 32.54], [-0.84, 7.51, 32.42], [-0.8, 2.79, 32.33], [-3.78, 9.59, 32.39], [-7.04, 7.29, 32.5], [1.55, 6.06, 32.45], [-2.88, 4.5, 32.62], [-5.25, 8.26, 32.42], [-0.88, 5.3, 32.44], [-4.66, 7.04, 31.11], [-6.28, 9.4, 31.2], [-4.21, 12.02, 30.92], [0.41, 2.27, 30.74], [2.27, 5.31, 30.63], [0.07, 4.78, 30.27]], "relaxed_positions_A": [[-0.01, 6.57, 7.58], [-2.17, 7.85, 6.8], [-2.16, 9.14, 9.14], [-4.32, 4.57, 9.26], [-4.32, 6.12, 11.41], [-2.16, 7.66, 11.37], [-2.16, 9.16, 13.55], [-4.32, 10.69, 13.55], [-4.32, 6.11, 15.71], [-2.16, 7.64, 15.71], [-2.16, 9.16, 17.87], [-4.32, 10.69, 17.87], [-4.32, 6.11, 20.03], [-2.16, 7.64, 20.03], [-2.16, 9.16, 22.19], [-4.32, 10.69, 22.19], [-4.28, 6.03, 24.48], [-2.17, 7.68, 24.39], [-1.96, 9.07, 26.66], [-4.24, 10.51, 26.39], [-4.26, 6.85, 29.2], [-1.91, 8.0, 29.1], [-4.33, 6.57, 7.58], [-6.49, 7.85, 6.8], [-6.48, 9.14, 9.14], [-4.32, 10.68, 9.26], [0.0, 0.01, 11.41], [-6.48, 7.66, 11.37], [-6.48, 9.16, 13.55], [0.0, 4.58, 13.55], [0.0, 0.0, 15.71], [-6.48, 7.64, 15.71], [2.16, 3.05, 17.87], [0.0, 4.58, 17.87], [0.0, 0.0, 20.03], [-6.48, 7.64, 20.03], [-6.48, 9.16, 22.19], [0.0, 4.58, 22.19], [-8.64, 6.11, 24.34], [-6.45, 7.57, 24.23], [2.1, 3.16, 26.17], [-0.08, 4.59, 26.48], [-0.04, 0.29, 27.99], [-6.52, 7.8, 28.28], [-0.01, 0.46, 7.58], [-2.17, 1.74, 6.8], [-2.16, 3.03, 9.14], [0.0, 4.57, 9.26], [0.0, 6.12, 11.41], [-2.16, 1.55, 11.37], [-2.16, 3.05, 13.55], [-4.32, 4.58, 13.55], [0.0, 6.11, 15.71], [2.16, 7.64, 15.71], [-2.16, 3.05, 17.87], [-4.32, 4.58, 17.87], [0.0, 6.11, 20.03], [2.16, 7.64, 20.03], [-2.16, 3.05, 22.19], [-4.32, 4.58, 22.19], [-0.05, 6.13, 24.34], [2.14, 7.63, 24.36], [-2.29, 3.11, 26.48], [-4.32, 4.77, 26.86], [-0.23, 5.96, 28.76], [-2.23, 1.63, 28.74], [-1.89, 1.48, 49.19], [2.45, 5.45, 48.95], [0.3, 1.93, 48.85], [-6.27, 9.26, 48.78], [-4.14, 11.93, 48.72], [-5.69, 5.14, 48.11], [-3.03, 2.2, 47.28], [-7.21, 5.28, 47.24], [-0.81, 7.55, 47.22], [-0.5, 3.08, 47.36], [-3.76, 9.58, 47.32], [-6.99, 7.33, 47.15], [1.37, 5.81, 47.2], [-2.91, 4.33, 46.93], [-5.37, 8.54, 47.12], [-0.95, 5.31, 46.81], [-4.31, 7.26, 46.22], [-6.15, 9.33, 45.65], [-6.35, 4.61, 45.59], [-4.29, 12.09, 45.67], [-2.16, 8.4, 45.71], [0.26, 2.14, 45.45], [-4.16, 5.14, 45.35], [2.23, 5.51, 45.17], [-1.94, 6.27, 44.98], [-0.01, 4.39, 44.96], [-0.14, 8.89, 44.8], [-1.96, 1.76, 45.04], [-7.45, 5.28, 43.67], [-3.14, 2.28, 43.51], [3.24, 4.66, 43.5], [-5.2, 6.02, 43.5], [0.68, 6.45, 43.5], [-2.64, 4.22, 43.5], [-3.12, 9.13, 43.5], [-7.49, 7.65, 43.5], [-0.98, 5.33, 43.49], [-5.3, 8.39, 43.33], [-0.06, 4.31, 42.12], [-1.9, 6.36, 42.12], [-1.97, 1.68, 41.99], [0.01, 8.99, 41.99], [2.1, 5.4, 41.77], [-4.06, 5.27, 41.78], [0.21, 2.14, 41.53], [-2.17, 8.53, 41.53], [-6.25, 9.3, 41.31], [-4.36, 7.48, 41.32], [-4.39, 11.98, 41.19], [-6.21, 4.8, 41.2], [-3.15, 2.28, 39.96], [-7.46, 5.33, 39.81], [-1.08, 7.71, 39.8], [-0.88, 2.96, 39.81], [-3.64, 9.51, 39.81], [-6.96, 7.27, 39.8], [1.2, 6.07, 39.8], [-3.17, 4.6, 39.81], [-5.3, 8.39, 39.8], [-0.98, 5.33, 39.64], [-4.38, 7.37, 38.43], [-6.22, 9.41, 38.43], [-6.29, 4.74, 38.3], [-4.31, 12.04, 38.3], [-2.22, 8.45, 38.08], [0.26, 2.22, 38.08], [-4.11, 5.2, 37.83], [2.15, 5.47, 37.83], [-1.93, 6.25, 37.62], [-0.04, 4.42, 37.62], [-0.07, 8.93, 37.5], [-1.89, 1.75, 37.5], [-7.47, 5.33, 36.27], [-3.14, 2.27, 36.13], [3.24, 4.61, 36.15], [-5.21, 5.94, 36.03], [0.69, 6.44, 36.11], [-2.59, 4.19, 36.1], [-3.04, 9.15, 36.01], [-7.47, 7.66, 36.14], [-1.0, 5.36, 36.11], [-5.23, 8.37, 35.91], [-0.06, 4.4, 34.61], [-1.9, 6.4, 34.78], [-1.91, 1.68, 34.65], [-0.0, 8.98, 34.62], [2.11, 5.33, 34.45], [-3.99, 5.25, 34.29], [0.29, 2.18, 34.18], [-2.1, 8.49, 33.87], [-6.21, 9.23, 34.0], [-4.27, 7.46, 33.89], [-4.24, 11.91, 34.04], [-5.97, 4.73, 33.27], [-3.08, 2.29, 32.72], [-3.27, 11.46, 32.53], [-0.83, 7.51, 32.41], [-0.78, 2.8, 32.33], [-3.78, 9.58, 32.37], [-7.02, 7.26, 32.5], [1.55, 6.05, 32.45], [-2.86, 4.49, 32.62], [-5.24, 8.24, 32.38], [-0.87, 5.29, 32.41], [-4.67, 7.05, 31.06], [-6.31, 9.39, 31.22], [-4.23, 12.02, 30.92], [0.4, 2.25, 30.72], [2.26, 5.3, 30.61], [0.06, 4.81, 30.27]], "largest_force_eV_per_A": 0.026}, "notes_on_the_results": {"warnings": ["Y₃TaO₇'s bare levels, and so the dipole, are those of its partly filled plane, and may be far from a real surface's. So may the line-up, where the crystals hardly bond."]}, "run_times": ["structure search with the learned potential PET-MAD and D3 (176 atoms): 652 s on 16 vCPUs (AMD EPYC).", "r²SCAN+rVV10 potentials and edges of a bulk crystal in our DFT code, 2 runs (2 to 22 atoms): 4 to 15 s each on 16 vCPUs (AMD EPYC).", "HSE06 band edges of a bulk crystal in our DFT code (2 atoms): 8 s on 16 vCPUs (AMD EPYC).", "HSE06 band edges of a bulk crystal in our DFT code (22 atoms): 13 s on 60 vCPUs (AMD EPYC).", "r²SCAN+rVV10 relaxation of a slab in our DFT code, 5 runs (66 to 176 atoms): 55 to 1,301 s each on 16 vCPUs (Intel Xeon).", "r²SCAN+rVV10 single point of a slab in our DFT code, 5 runs (66 to 176 atoms): 60 to 692 s each on 16 vCPUs (Intel Xeon)."]}